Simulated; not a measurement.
{"formula": "BaSr3Bi4O12", "space_group": "P1", "property": "elastic stiffness", "method": {"name": "r²SCAN, from the stresses under strains of about 1% with the atoms relaxed, at 0 K", "program": "dft", "known_error": "In our tests of r²SCAN on semiconductors and insulators without moments, the bulk modulus was typically 6% from the measured one (167 crystals), and the shear modulus 4%, mostly too high (57)."}, "notes": ["The constants are the independent ones, in Voigt's notation, with x along a and y in the plane of a and b.", "The first three moduli are a polycrystal's, as Hill's means of Reuss's and Voigt's bounds, and they give the sound speeds and the Debye temperature. The hydrostatic bulk modulus is a single crystal's, in the limit of zero pressure. The minimum conductivity is Cahill's estimate of what vibrations alone would carry in the same solid fully disordered, at high temperature, and isn't the crystal's.", "An elastically stable crystal can still have unstable vibrations.", "The values leave out spin–orbit coupling."], "structure": {"cell": {"a": 6.004, "b": 6.134, "c": 8.571, "alpha": 89.85, "beta": 89.69, "gamma": 89.89}, "sites": [["Ba", "1a", -0.0007, 0.0023, -0.0005], ["Sr", "1a", 0.0189, 0.0865, 0.4987], ["Sr", "1a", 0.4919, 0.5795, 0.4994], ["Sr", "1a", 0.5197, 0.4894, 0.0008], ["Bi", "1a", 0.004, 0.5364, 0.7451], ["Bi", "1a", 0.0041, 0.5384, 0.2549], ["Bi", "1a", 0.5071, 0.0342, 0.7452], ["Bi", "1a", 0.5079, 0.0353, 0.2562], ["O", "1a", 0.1049, 0.5514, 0.9818], ["O", "1a", 0.1949, 0.8154, 0.6885], ["O", "1a", 0.224, 0.841, 0.3061], ["O", "1a", 0.2801, 0.3317, 0.6903], ["O", "1a", 0.3116, 0.3153, 0.31], ["O", "1a", 0.4349, 0.0763, 0.0163], ["O", "1a", 0.6103, 0.9912, 0.4926], ["O", "1a", 0.6903, 0.7443, 0.2023], ["O", "1a", 0.7165, 0.7264, 0.7978], ["O", "1a", 0.7916, 0.235, 0.2175], ["O", "1a", 0.8018, 0.2577, 0.7923], ["O", "1a", 0.9026, 0.5005, 0.5075]], "relaxed_in": "r²SCAN", "starting_structure": "a guess, made by putting other elements into another crystal's structure, and relaxing or resizing it with learned potentials"}, "values": {"bulk_modulus_GPa": 118, "shear_modulus_GPa": 53.1, "young_modulus_GPa": 138, "poisson_ratio": 0.31, "elastically_stable": true, "elastic_constants_GPa": {"C11": 183, "C12": 97.6, "C13": 79.4, "C22": 192, "C23": 74.8, "C33": 188, "C44": 55.6, "C55": 46.7, "C66": 63.0, "C14": -1.1, "C15": 0.6, "C16": 1.7, "C24": 0.9, "C25": 6.5, "C26": 2.0, "C34": 1.2, "C35": -8.0, "C36": 0.4, "C45": -2.0, "C46": 4.3, "C56": -1.1}, "density_g_per_cm3": 7.51, "hydrostatic_bulk_modulus_GPa": 118, "bulk_modulus_bounds_GPa": [118, 119], "shear_modulus_bounds_GPa": [52.3, 53.8], "universal_anisotropy_index": 0.15, "bulk_over_shear_modulus": 2.23, "young_moduli_along_x_y_z_GPa": [122, 132, 144], "linear_compressibilities_along_x_y_z_per_TPa": [2.72, 2.6, 3.14], "longitudinal_sound_speed_km_per_s": 5.02, "transverse_sound_speed_km_per_s": 2.66, "mean_sound_speed_km_per_s": 2.97, "debye_temperature_K": 353, "minimum_lattice_thermal_conductivity_W_per_m_K": 0.91}, "ground_state": {"method": "r²SCAN", "program": "dft", "energy_above_hull_meV_per_atom": 6, "magnetic_order": "none"}, "notes_on_the_results": {"notes": ["The remaining notes are on the crystal's structure and ground state.", "At its size, the gap in r²SCAN is typically 20 to 40% too narrow, by our tests, and can be under half the real one."]}, "run_times": {"this_property": ["r²SCAN relaxation in a fixed cell for the elastic constants, 13 runs (20 atoms, 180 k-points): from 75 s (5 steps) to 2.4 min (7 steps) on 16 vCPUs (AMD EPYC), summing to 23 min."]}}